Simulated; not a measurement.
{"title": "W dissolved in ordered TiAlN₂", "series": ["Guests in ordered TiAlN₂, between the sites", "Guests in ordered TiAlN₂, on the Al site", "Guests in ordered TiAlN₂, on the Ti site", "W in conducting nitrides, between the sites", "W in conducting nitrides, on a metal's site"], "method": "Plane-wave PAW DFT in our DFT code, in a neutral periodic cell of the ideal crystal, of fixed size, at 0 K, with no zero-point energy or spin–orbit coupling. The learned potential PET-OMat-S 1.0 proposed starting structures, and gives none of the values. r²SCAN relaxed them with quicker settings: a 2×2×2 k-mesh, a smearing of 0.2 eV, coarser grids, larger cores for a host's late metals, and plane waves that fade out around 390 eV. r²SCAN's energies are single points at those structures, on a 6×6×6 mesh (interpolated from a coarser one) with that cutoff at 510 eV and a search for lower electronic and magnetic states, and are extrapolated from a smearing of 0.1 eV to none. PBEsol, RPBE and optB86b-vdW gave single points on the coarse mesh, with spin only where r²SCAN has moments and with those structures stretched to each one's own lattice, and take r²SCAN's correction for the mesh.", "definitions": "A solution energy is that of putting one guest atom in the crystal, and is positive where that costs energy. The guest comes from body-centred cubic W. A removed host atom joins its own pure element (hexagonal close-packed Ti; face-centred cubic Al; N₂ gas), so energies for different sites aren't for one equilibrium. A relaxation volume is by how much the defect would swell the crystal at a fixed shape (which the bulk modulus also assumes), from the cell's pressure. The strain energy is roughly what that swelling would take off the solution energy, and hasn't been taken off.", "known_errors": "These solution energies haven't been checked against measurements. In tests, a final mesh 1.6 times as dense moved 9 solution energies by 0.03 eV on average (0.9% of their size, and 0.06 eV at most). Cells of twice the size moved 15 solution energies by 0.05 eV on average (1.4% of their size, and 0.19 eV at most). VASP in our DFT code's place moved 9 solution energies by 0.01 eV on average (0.3% of their size, and 0.03 eV at most).", "host": {"name": "ordered TiAlN₂", "structure": "rock salt with its two metals in the γ-LiFeO₂ order, as a model of the random alloy", "space_group": "I4_1/amd (141)", "r²SCAN lattice constants, Å": [4.155, 4.155, 8.316], "r²SCAN bulk modulus, GPa": 278, "supercell": "128 sites, at least 11.75 Å from their images", "formation energy, eV per atom": {"r²SCAN": -1.56, "PBEsol": -1.51, "RPBE": -1.14, "optB86b-vdW": -1.54}, "r²SCAN mean Bader charges, e": {"Ti": 1.85, "Al": 2.54, "N": -2.19}}, "sites": {"on the Ti site": {"solution energy, eV": {"against pure Ti": {"r²SCAN": 3.55, "PBEsol": 3.12, "RPBE": 3.13, "optB86b-vdW": 3.22}}, "agreement": "r²SCAN, PBEsol, RPBE and optB86b-vdW put it from 3.12 to 3.55 eV, a spread of 12% of r²SCAN's value.", "in r²SCAN": {"guest's nearest atoms' distances, Å": {"N": [2.11, 2.11, 2.11, 2.11, 2.19, 2.2]}, "guest's Bader charge, e": 1.74, "guest's Bader volume, Å³": 11.3, "guest's moment, μB": 0.0, "relaxation volume, Å³": 1.3, "those distances in the perfect crystal, Å": {"N": [2.08, 2.08, 2.08, 2.08, 2.18, 2.18]}, "guest's distance from the site, Å": 0.0, "largest move of a host atom, Å": 0.06, "strain energy of the fixed cell, eV": 0.0, "atoms around the guest (x y z from it, Å)": "N 0.00 -2.10 -0.12; N 0.00 2.10 -0.12; N -2.10 0.00 0.12; N 2.10 0.00 0.12; N 0.00 0.00 -2.19; N 0.00 0.00 2.20; Ti -2.03 0.00 -2.03; Ti 2.04 0.00 -2.03; Ti 0.00 -2.04 2.04; Ti 0.00 2.04 2.04; Al -2.11 2.11 0.00; Al -2.11 -2.11 0.00; Al 0.00 -2.11 -2.10; Al 0.00 2.12 -2.10; Al 2.11 -2.10 0.00; Al 2.11 2.11 0.00; Al -2.11 0.00 2.11; Al 2.11 0.00 2.10"}}, "on the Al site": {"solution energy, eV": {"against pure Al": {"r²SCAN": 1.74, "PBEsol": 1.29, "RPBE": 1.44, "optB86b-vdW": 1.44}}, "agreement": "r²SCAN, PBEsol, RPBE and optB86b-vdW put it from 1.29 to 1.74 eV, a spread of 26% of r²SCAN's value.", "in r²SCAN": {"guest's nearest atoms' distances, Å": {"N": [2.1, 2.11, 2.18, 2.18, 2.18, 2.18]}, "guest's Bader charge, e": 1.6, "guest's Bader volume, Å³": 11.6, "guest's moment, μB": 0.0, "relaxation volume, Å³": 3.3, "those distances in the perfect crystal, Å": {"N": [1.98, 1.98, 2.08, 2.08, 2.08, 2.08]}, "guest's distance from the site, Å": 0.0, "largest move of a host atom, Å": 0.13, "strain energy of the fixed cell, eV": 0.01, "atoms around the guest (x y z from it, Å)": "N 0.00 0.00 2.10; N 0.00 0.00 -2.11; N 2.17 0.00 -0.15; N -2.17 0.00 -0.15; N 0.00 2.17 0.14; N 0.00 -2.17 0.14; Ti 2.04 0.00 2.01; Ti -2.04 0.00 2.01; Ti 0.00 -2.04 -2.01; Ti 0.00 2.04 -2.01; Ti 2.04 -2.04 0.00; Ti -2.04 -2.04 -0.01; Ti 2.04 2.05 0.00; Ti -2.04 2.05 0.00; Al 0.00 -2.13 2.11; Al 0.00 2.14 2.11; Al 2.13 0.00 -2.12; Al -2.13 0.00 -2.12"}}, "added, as an interstitial": {"solution energy, eV": {"r²SCAN": 10.84, "PBEsol": 10.07, "RPBE": 9.83, "optB86b-vdW": 10.02}, "agreement": "r²SCAN, PBEsol, RPBE and optB86b-vdW put it from 9.83 to 10.84 eV, a spread of 9% of r²SCAN's value.", "in r²SCAN": {"form": "The guest is on a site of Al, 0.01 Å from its centre. An atom of Al (3.5 Å from the guest) lies off the sites, 1.78 Å from an atom of N.", "guest's nearest atoms' distances, Å": {"N": [2.11, 2.16, 2.17, 2.18, 2.19, 2.2]}, "guest's Bader charge, e": 1.51, "guest's Bader volume, Å³": 11.9, "guest's moment, μB": 0.01, "relaxation volume, Å³": 24.0, "atoms around the guest (x y z from it, Å)": "N -0.01 0.01 -2.11; N 0.08 -0.09 2.15; N 2.17 -0.01 0.13; N 0.00 2.18 -0.16; N -0.02 -2.18 -0.25; N -2.19 0.01 0.14; Ti 0.24 -2.21 1.75; Ti 0.01 2.02 1.98; Ti -2.05 -0.01 -2.00; Ti 2.04 0.01 -2.03; Ti 2.03 2.04 0.00; Ti -2.06 -2.04 -0.02; Ti -2.04 2.08 -0.04; Ti 2.05 -2.07 -0.01; Al 0.00 2.11 -2.12; Al 2.16 -0.01 2.11; Al 0.00 -2.13 -2.15; Al -2.43 0.32 1.97", "strain energy of the fixed cell, eV": 0.43}}}, "run_times": ["r²SCAN relaxation of the perfect supercell, in our DFT code (128 atoms): 61 s on 16 vCPUs (AMD EPYC).", "r²SCAN single points at the full cutoff, on the fine mesh with a search for lower electronic states, and on the coarse mesh, in our DFT code, 8 runs (128 to 129 atoms): 847 to 2,486 s each on 16 vCPUs (AMD EPYC, Intel Xeon).", "single points in PBEsol, RPBE, optB86b-vdW, in our DFT code, 4 runs (128 to 129 atoms): 77 to 1,731 s each on 8 vCPUs (AMD EPYC, Intel Xeon).", "relaxations of a reference crystal or molecule in each functional, in our DFT code, 10 runs (1 to 8 atoms): 4 to 107 s each on 8 vCPUs (AMD EPYC).", "a search for single sites' forms with the learned potential PET-OMat-S 1.0, which only proposes structures, 2 runs (128 atoms): 82 to 96 s each on 4 vCPUs (AMD EPYC).", "r²SCAN relaxations of one site, in our DFT code, 2 runs (128 atoms): 104 to 153 s each on 8 vCPUs (AMD EPYC).", "a search for forms and paths with the learned potential PET-OMat-S 1.0, which only proposes structures (129 atoms): 2,768 s on 8 vCPUs (AMD EPYC).", "a stretch of the search for the lowest path, which is many r²SCAN relaxations and elastic bands, in our DFT code, 7 runs (129 atoms): 3 to 4,186 s each on 16 vCPUs (AMD EPYC, Intel Xeon).", "single points in HSE06, in our DFT code (129 atoms): 242 s on one H200."]}